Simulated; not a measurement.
{"title": "Diffusion of Be through V₂N, as an interstitial", "series": ["Be in conducting nitrides, between the sites", "Guests in V₂N, between the sites"], "method": "Plane-wave PAW DFT in our DFT code, in a neutral periodic cell of the ideal crystal, of fixed size, at 0 K, with no zero-point energy or spin–orbit coupling. The learned potential PET-MAD-S 1.6 proposed starting structures, and gives none of the values. r²SCAN relaxed them with quicker settings: a 2×2×2 k-mesh, a smearing of 0.2 eV, coarser grids, larger cores for a host's late metals, and plane waves that fade out around 390 eV. r²SCAN's energies are single points at those structures, on a 6×6×6 mesh (interpolated from a coarser one) with that cutoff at 510 eV and a search for lower electronic and magnetic states, and are extrapolated from a smearing of 0.1 eV to none. PBEsol, RPBE and optB86b-vdW gave single points on the coarse mesh, with spin only where r²SCAN has moments and with those structures stretched to each one's own lattice, and take r²SCAN's correction for the mesh.", "search": "The potential found 16 forms and tried 53 paths between them. r²SCAN then made 19 relaxations, screened the saddles that could matter by single points, and made 3 climbing-image elastic bands, from bent starts. No saddle's vibrations were calculated. The search lets the guest push out a host atom that stays near, but adds no other defect to the ideal crystal. This is diffusion through the perfect lattice, while in a real film grain boundaries are often much faster.", "definitions": "The migration barrier is the highest saddle of the lowest path found on which the guest can travel without end, over the defect's lowest form. The highest saddle over the guest's own element is the solution energy plus the barrier. The guest comes from hexagonal close-packed Be. A relaxation volume is by how much the defect would swell the crystal at a fixed shape (which the bulk modulus also assumes), and directions are on the conventional cell's three axes.", "known_errors": "Interstitials' barriers in compounds haven't been checked against measurements. In tests, a final mesh 1.6 times as dense moved 9 barriers by 0.01 eV on average (0.4% of their size, and 0.03 eV at most), and 21 vacancies' formation energies by 0.03 eV on average (1.4% of their size, and 0.13 eV at most). Cells of twice the size moved 14 barriers by 0.09 eV on average (3.0% of their size, and 0.39 eV at most), and 12 vacancies' formation energies by 0.07 eV on average (2.3% of their size, and 0.29 eV at most). VASP in our DFT code's place moved 7 barriers by 0.01 eV on average (0.3% of their size, and 0.02 eV at most), and 4 vacancies' formation energies by 0.01 eV on average (0.3% of their size, and 0.02 eV at most). The search can miss a lower path or form. Of 53 routes that a test searched again, twice as hard and with other potentials, 4 ended with a saddle or a resting form over 0.1 eV lower, and 2 with one that much higher, by up to 23% of the barrier. ", "host": {"name": "V₂N", "structure": "ε-Fe₂N type, a hexagonal metal with half its octahedral holes filled", "space_group": "P-31m (162)", "r²SCAN lattice constants, Å": [4.876, 4.876, 4.515], "r²SCAN bulk modulus, GPa": 287, "supercell": "108 sites, at least 10.75 Å from their images", "formation energy, eV per atom": {"r²SCAN": -1.1, "PBEsol": -1.12, "RPBE": -0.85, "optB86b-vdW": -1.1}, "r²SCAN mean Bader charges, e": {"V": 0.89, "N": -1.79}, "r²SCAN chemical potentials, in eV from the pure elements'": {"V-rich": {"V": 0.0, "N": -3.29}, "N-rich": {"V": -1.64, "N": 0.0}}}, "values": {"migration barrier, eV": {"r²SCAN": 1.79, "PBEsol": 1.74, "RPBE": 1.72, "optB86b-vdW": 1.67}, "solution energy, eV": {"r²SCAN": 2.68, "PBEsol": 2.61, "RPBE": 2.52, "optB86b-vdW": 2.53}, "highest saddle over the guest's own element, eV": {"r²SCAN": 4.47, "PBEsol": 4.35, "RPBE": 4.24, "optB86b-vdW": 4.2}, "directions": "That barrier is for travel within the (0 0 1) plane or any equivalent.", "migration barrier in all three dimensions, eV": {"r²SCAN": 2.16, "PBEsol": 2.18, "RPBE": 2.08, "optB86b-vdW": 2.08}, "agreement": "r²SCAN, PBEsol, RPBE and optB86b-vdW put the migration barrier from 1.67 to 1.79 eV, a spread of 7% of r²SCAN's value."}, "rates": {"about": "Each is log₁₀ of a rate in s⁻¹, as ν exp(−E/kT) with that functional's energy. ν is 11 THz, the frequency in a sine-shaped well of the limiting hop's r²SCAN height, length and mass. That leaves out the entropy and the number of equivalent hops, which can add two or more decades, and an error of 0.1 eV is 0.75 decades at 400 °C.", "one interstitial's passages over the highest saddle": {"100 °C": {"r²SCAN": -11.1, "PBEsol": -10.5, "RPBE": -10.2, "optB86b-vdW": -9.6}, "400 °C": {"r²SCAN": -0.3, "PBEsol": -0.0, "RPBE": 0.2, "optB86b-vdW": 0.5}, "800 °C": {"r²SCAN": 4.7, "PBEsol": 4.9, "RPBE": 5.0, "optB86b-vdW": 5.2}}}, "the lowest form, in r²SCAN": {"form": "The guest lies off the sites, 1.96 Å from the nearest.", "guest's nearest atoms' distances, Å": {"V": [2.09, 2.09, 2.09, 2.09, 2.1, 2.1], "N": [2.29, 2.3]}, "guest's Bader charge, e": 0.38, "guest's Bader volume, Å³": 5.5, "guest's moment, μB": 0.0, "relaxation volume, Å³": 7.4, "atoms around the guest (x y z from it, Å)": "V 0.79 1.52 -1.20; V 0.92 -1.45 -1.20; V -1.71 -0.08 -1.20; V 1.71 -0.07 1.21; V -0.92 -1.44 1.21; V -0.79 1.52 1.21; N 0.00 0.00 -2.29; N 0.00 0.00 2.30; N 2.48 -1.43 0.00; N -2.48 -1.43 0.00; N 0.00 2.86 0.00; V 3.27 0.03 -1.09; V -1.61 -2.85 -1.09; V 1.60 -2.85 1.10; V -1.67 2.82 -1.09; V 1.66 2.82 1.10; V -3.27 0.03 1.10"}, "the highest saddle, in r²SCAN": {"on a hop in which": "the guest moves 2.81 Å", "guest's nearest atoms' distances, Å": {"V": [1.92, 1.92, 2.36, 2.36, 2.36, 2.36], "N": [2.48, 2.48]}, "guest's Bader charge, e": 0.54, "guest's Bader volume, Å³": 5.4, "guest's moment, μB": 0.0, "relaxation volume, Å³": 7.7, "atoms around the guest (x y z from it, Å)": "V 0.57 0.98 1.55; V -0.57 -0.98 -1.55; V -0.40 2.04 -1.10; V 1.97 0.67 -1.10; V -1.97 -0.67 1.10; V 0.40 -2.04 1.10; N 1.24 2.15 0.03; N -1.24 -2.15 -0.03; N -1.25 0.69 -2.35; N 1.25 -0.69 2.35; N 1.22 -0.73 -2.35; N -1.22 0.73 2.35; V -1.99 2.10 1.13; V -2.81 0.67 -1.12; V 2.81 -0.68 1.13; V 1.99 -2.10 -1.12"}, "path": {"about": "Energies here are r²SCAN's with the quicker settings, over form A, which is the lowest with the final ones. These hops can be repeated without end, and each round advances the guest by 2.44 Å along [1 1 0] on average.", "forms": {"A": {"energy, eV": 0.0, "form": "The guest lies off the sites, 1.96 Å from the nearest."}}, "hops": [{"from": "A", "to": "A", "in which": "the guest moves 2.81 Å", "top, eV": 1.74}]}, "run_times": ["r²SCAN relaxation of the perfect supercell, in our DFT code (108 atoms): 55 s on 16 vCPUs (AMD EPYC).", "r²SCAN single points at the full cutoff, on the fine mesh with a search for lower electronic states, and on the coarse mesh, in our DFT code (108 atoms): 657 s on 16 vCPUs (AMD EPYC).", "single points in PBEsol, RPBE, optB86b-vdW, in our DFT code (108 atoms): 103 s on 8 vCPUs (AMD EPYC).", "relaxations of a reference crystal or molecule in each functional, in our DFT code, 8 runs (1 to 9 atoms): 6 to 49 s each on 8 vCPUs (AMD EPYC).", "a search for forms and paths with the learned potential PET-MAD-S 1.6, which only proposes structures (109 atoms): 673 s on 8 vCPUs (Intel Xeon).", "a stretch of the search for the lowest path, which is many r²SCAN relaxations and elastic bands, in our DFT code (109 atoms): 137 s on one H100.", "r²SCAN single points at the full cutoff, on the fine mesh with a search for lower electronic states, and on the coarse mesh, in our DFT code, 4 runs (109 atoms): 35 to 46 s each on one H100.", "single points in PBEsol, RPBE, optB86b-vdW, in our DFT code (109 atoms): 23 s on one H100."]}